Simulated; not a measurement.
{"material": "Pna2₁ ZnSiN₂(010) on Pna2₁ CdP₂(100)", "family": "junctions of semiconductors and insulators", "design": {"substrate": "CdP2", "film": "ZnSiN2", "fit": 1}, "method": "One abrupt interface between two stoichiometric slabs in vacuum, at 0 K, with the film strained to the substrate. Indices are on the axes of each space group's standard setting. Each crystal was relaxed beforehand in r²SCAN+rVV10 in VASP. The learned potential PET-MAD ranked its faces and endings, and with D3 chose the arrangement, and but for magnetic metals and some other magnets set the film's thinning and inner displacements and each slab's far face, which DFT holds as they are. r²SCAN+rVV10 in our DFT code (PAW, 480 eV, dipole correction) relaxed up to 6 Å on each side of the interface, and the same atoms of each slab alone, for up to three pairs of endings. The values are those of the pair with the highest work of separation less the cost of its two cuts, which is the potential's less what the bare slabs gain in DFT. Band edges are those of the unstrained bulk crystals in HSE06, plus any spin–orbit shift from r²SCAN in VASP, lined up by the atoms' potentials in each slab's middle, and followed to the interface along any field there.", "check_against_measurements": {"summary": "The valence offsets were compared with published measurements on 103 pairs, whatever face was measured, and the conduction offsets on 40, many of them derived from measured gaps. They were 0.91 and 0.93 eV off (root mean square). Half of the valence offsets were within 0.38 eV, but 19 missed by over 1 eV, and the worst by 3.9 eV. Sorted afterwards, those with a face that is said to be made neutral by a partly filled plane, or with a warning of a field, did no better than predicting no change, and those with a gap of over 6 eV were about 1.2 eV off. The work and the dipole are unchecked. About a fifth of the library was added after this comparison: most of its magnets, ordered alloys and semimetals, every crystal of over 24 atoms, and those with Pr, Nd or a noble gas.", "properties": {"valence offset": {"bar": "missed, with a mean error in a change of 0.92 eV, against a bar of 0.35 and 1.76 for predicting no change", "least_change_taken_as_resolved": "0.95 eV"}, "conduction offset": {"bar": "missed, with a mean error in a change of 0.70 eV, against a bar of 0.35 and 1.42 for predicting no change", "least_change_taken_as_resolved": "0.95 eV"}}}, "warnings": ["Nothing tests how far the two crystals would react in time, or whether this interface could be grown. Other faces, endings or oxygen contents can give very different values."], "substrate": {"formula": "CdP2", "space_group": "Pna2_1", "lattice_lengths_A": [9.919, 5.402, 5.17], "face": "(100)", "cells_in_the_ending": 1, "outer_planes_before_relaxing": "Cd, P at 0.3 Å, P₂ at 1.5 Å, P at 2.7 Å", "on_the_relaxed_bare_face": "each element's outermost atom lies at a depth of 0.0 Å for P and 0.3 Å for Cd", "hse06_gap_eV": 2.12, "r2scan_rvv10_gap_without_spin_orbit_coupling_eV": 1.6, "spin_orbit_coupling_included": true, "bare_ionisation_energy_eV": 5.06, "bare_electron_affinity_eV": 2.94}, "film": {"formula": "ZnSiN2", "space_group": "Pna2_1", "lattice_lengths_A": [5.229, 6.244, 5.019], "face": "(010)", "cells_in_the_ending": 1, "outer_planes_before_relaxing": "ZnSiN, N at 0.3 Å, ZnSiN at 1.7 Å, N at 1.9 Å", "on_the_relaxed_bare_face": "each element's outermost atom lies at a depth of 0.0 Å for N, 0.3 Å for Zn and 0.4 Å for Si", "note": "The lattice lengths are the unstrained crystal's, and the bare levels the strained film's.", "hse06_gap_eV": 4.88, "r2scan_rvv10_gap_without_spin_orbit_coupling_eV": 3.86, "spin_orbit_coupling_included": true, "bare_ionisation_energy_eV": 7.32, "bare_electron_affinity_eV": 2.44}, "fit": "1 cell of ZnSiN₂(010) on 1 of CdP₂(100), with [001] along [001], in 27.9 Å² and 72 atoms; the film is strained by +3.3% and +3.0% in the plane and −1.8% along its normal", "values": {"valence_offset_eV": -1.16, "conduction_offset_eV": 1.6, "work_of_separation_J_per_m2": 1.25, "shortest_distance_across_A": 2.26, "interface_dipole_eV": 1.1, "alignment": "straddling (type I), with the lower conduction edge in CdP₂ and the higher valence edge in CdP₂"}, "standard_errors": {}, "definitions": {"valence_offset_eV": "The film's valence edge less the substrate's.", "conduction_offset_eV": "The film's conduction edge less the substrate's.", "work_of_separation_J_per_m2": "The energy to part the interface into two relaxed slabs, with the film still strained.", "shortest_distance_across_A": "The shortest distance between an atom of the substrate and one of the film.", "interface_dipole_eV": "How far joining raises the film's levels against the substrate's, from where a common vacuum level puts them."}, "search": ["the learned potential PET-MAD, with D3's dispersion, relaxed 64 placings of 2 pairs of endings, and has a work of separation of 1.23 J/m² for this one", "CdP₂ ends, before relaxing and in one cell of its face, in Cd, P at 0.3 Å, P₂ at 1.5 Å, P at 2.7 Å", "ZnSiN₂ ends, before relaxing and in one cell of its face, in ZnSiN, N at 0.3 Å, ZnSiN at 1.7 Å, N at 1.9 Å"], "other_endings": ["in the same DFT with ZnSiN₂ ending in another arrangement of the same planes, which ranks 0.07 J/m² behind: valence offset −1.42 eV, conduction offset +1.34 eV, dipole +0.87 eV and work of separation 1.12 J/m², with a bare ionisation energy of 7.35 eV for ZnSiN₂ and N–Cd nearest across (its joined cell's furthest atom, of Cd, moved 0.29 Å)"], "bonding": "shortest distance across 2.26 Å (N–Cd, the film's atom first); contacts within 1.17 times their covalent radii and 0.7 Å of both atoms' shortest: N–Cd 3.6 per nm² at 2.26 Å, Si–P 3.6 per nm² at 2.34 Å, Zn–Cd 3.6 per nm² at 2.85 Å", "structure": {"cell_A": [[5.17, 0.0, 0.0], [0.0, 5.402, 0.0], [0.0, 0.0, 50.4]], "symbols": "Cd P P P P Cd Cd P P P P Cd Cd P P P P Cd Cd P P P P Cd N Zn Si N N Si Zn N N Zn Si N N Si Zn N N Zn Si N N Si Zn N N Zn Si N N Si Zn N N Zn Si N N Si Zn N N Zn Si N N Si Zn N", "substrate_atoms": 24, "positions_from_the_learned_potential_A": [[2.79, 0.64, 7.34], [4.52, 2.5, 7.06], [3.41, 3.84, 8.35], [0.71, 1.5, 8.5], [1.79, 3.02, 9.61], [0.01, 4.85, 9.95], [2.59, 2.16, 11.84], [4.38, 0.32, 12.17], [3.36, 4.18, 13.3], [0.77, 1.23, 13.42], [1.79, 5.08, 14.55], [0.0, 3.24, 14.88], [2.59, 0.54, 16.8], [4.38, 2.38, 17.13], [3.36, 3.93, 18.26], [0.77, 1.48, 18.38], [1.79, 3.02, 19.51], [0.0, 4.86, 19.84], [2.56, 2.1, 21.73], [4.47, 0.42, 22.08], [3.33, 4.21, 22.94], [0.82, 1.26, 23.49], [1.85, 4.89, 24.32], [4.98, 3.43, 24.7], [1.9, 4.45, 43.34], [2.83, 2.82, 43.05], [0.35, 4.22, 42.89], [4.76, 2.71, 43.0], [4.77, 0.0, 41.88], [0.13, 1.68, 41.7], [2.72, 5.31, 41.77], [1.89, 1.77, 41.53], [4.48, 2.35, 40.28], [0.13, 4.26, 40.1], [2.7, 2.45, 40.13], [2.21, 4.15, 40.0], [2.21, 1.44, 38.76], [2.7, 5.15, 38.62], [0.12, 1.58, 38.6], [4.47, 5.07, 38.46], [1.88, 4.45, 37.24], [2.7, 2.54, 37.09], [0.12, 4.37, 37.08], [4.8, 2.67, 36.92], [4.8, 5.37, 35.71], [0.12, 1.67, 35.55], [2.7, 5.24, 35.55], [1.88, 1.75, 35.4], [4.47, 2.37, 34.17], [0.12, 4.28, 34.02], [2.7, 2.45, 34.02], [2.21, 4.15, 33.86], [2.21, 1.45, 32.64], [2.7, 5.15, 32.49], [0.12, 1.58, 32.48], [4.47, 5.07, 32.33], [1.89, 4.46, 31.1], [2.7, 2.55, 30.97], [0.12, 4.37, 30.95], [4.79, 2.68, 30.8], [4.79, 5.37, 29.58], [0.12, 1.67, 29.45], [2.7, 5.25, 29.41], [1.89, 1.77, 29.3], [4.48, 2.33, 28.04], [0.13, 4.22, 27.91], [2.7, 2.44, 27.89], [2.18, 4.13, 27.68], [2.19, 1.43, 26.6], [2.79, 5.23, 26.44], [0.24, 1.24, 26.56], [4.46, 4.98, 26.26]], "relaxed_positions_A": [[2.79, 0.64, 7.34], [4.52, 2.5, 7.06], [3.41, 3.84, 8.35], [0.71, 1.5, 8.5], [1.79, 3.02, 9.61], [0.01, 4.85, 9.95], [2.59, 2.16, 11.84], [4.38, 0.32, 12.17], [3.36, 4.18, 13.3], [0.77, 1.23, 13.42], [1.79, 5.08, 14.55], [0.0, 3.24, 14.88], [2.59, 0.54, 16.8], [4.38, 2.38, 17.13], [3.36, 3.93, 18.26], [0.77, 1.48, 18.38], [1.79, 3.02, 19.51], [0.0, 4.86, 19.84], [2.56, 2.08, 21.73], [4.48, 0.41, 22.09], [3.35, 4.19, 22.95], [0.82, 1.25, 23.5], [1.85, 4.88, 24.33], [4.98, 3.43, 24.74], [1.9, 4.46, 43.36], [2.83, 2.83, 43.07], [0.34, 4.23, 42.91], [4.76, 2.72, 43.01], [4.77, 0.01, 41.9], [0.13, 1.69, 41.72], [2.72, 5.32, 41.79], [1.89, 1.78, 41.55], [4.48, 2.36, 40.3], [0.12, 4.27, 40.12], [2.7, 2.46, 40.15], [2.21, 4.16, 40.01], [2.21, 1.45, 38.78], [2.7, 5.16, 38.64], [0.12, 1.58, 38.62], [4.47, 5.08, 38.48], [1.88, 4.46, 37.26], [2.7, 2.55, 37.1], [0.12, 4.38, 37.1], [4.8, 2.68, 36.94], [4.79, 5.38, 35.73], [0.12, 1.68, 35.57], [2.7, 5.25, 35.57], [1.88, 1.76, 35.41], [4.47, 2.38, 34.19], [0.12, 4.29, 34.04], [2.7, 2.46, 34.04], [2.21, 4.16, 33.88], [2.21, 1.46, 32.66], [2.7, 5.16, 32.51], [0.12, 1.59, 32.5], [4.47, 5.08, 32.35], [1.89, 4.47, 31.12], [2.71, 2.56, 30.99], [0.12, 4.38, 30.97], [4.79, 2.69, 30.82], [4.8, 5.38, 29.6], [0.13, 1.68, 29.46], [2.7, 5.26, 29.42], [1.89, 1.78, 29.32], [4.48, 2.34, 28.05], [0.13, 4.22, 27.92], [2.7, 2.46, 27.9], [2.18, 4.14, 27.69], [2.2, 1.44, 26.62], [2.79, 5.24, 26.44], [0.24, 1.27, 26.55], [4.46, 5.0, 26.28]], "largest_force_eV_per_A": 0.045}, "run_times": ["structure search with the learned potential PET-MAD and D3 (72 atoms): 345 s on 16 vCPUs (AMD EPYC).", "r²SCAN+rVV10 potentials and edges of a bulk crystal in our DFT code, 2 runs (12 to 16 atoms): 5 to 7 s each on 16 vCPUs (AMD EPYC).", "HSE06 band edges of a bulk crystal in our DFT code, 2 runs (12 to 16 atoms): 12 to 13 s each on 16 vCPUs (AMD EPYC, Intel Xeon).", "r²SCAN+rVV10 relaxation of a slab in our DFT code, 5 runs (24 to 72 atoms): 32 to 116 s each on 16 vCPUs (AMD EPYC, Intel Xeon).", "r²SCAN+rVV10 single point of a slab in our DFT code, 5 runs (24 to 72 atoms): 17 to 68 s each on 16 vCPUs (AMD EPYC, Intel Xeon)."]}